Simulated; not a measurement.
{"series": "Local modes of Si_Hf–Sn_Hf in monoclinic HfO₂, by charge", "what_changes": "the charge", "about": "These values are gathered from the members' own records, and the series may have further members that aren't given here. A pair of members is compared in the methods that have both. The methods disagree on it if two put it in opposite orders, each by more than any stated margin, and it's otherwise too close to tell if one is within that margin. Signs are counted likewise. A percentage is null where the mean size is within the margin. Agreement between methods doesn't show that they're right.", "quantities": [{"quantity": "the harmonic wavenumber of the highest local vibrational mode of the defect's light atoms and their neighbours, in cm⁻¹", "methods_and_checks": ["Plane-wave PAW DFT in VASP, by finite displacements, in cells of 64 to 224 sites. Each method relaxes the defect itself, on one fixed lattice. A mode counts as local only outside the host's phonon bands, so a defect with none may still vibrate faster than one whose mode lies in a gap between them. Another method's value is for the mode that is highest in r²SCAN, though it may not be that method's own highest. It's r²SCAN's value times their ratio, which may be from a smaller cell or fewer k-points. A small v is a vacancy. For modes of heavier atoms, r²SCAN passed a check against 45 measured lines in semiconductors, with none in an oxide. It found no mode for one. Its harmonic values of the rest were 2.0% off on average and 9% at worst, and its changes between defects in one host were 8% off, with the right sign in 269 of the 270 that were over 3%. HSE06 was about 2% off, and PBEsol and RPBE 3 to 4% too low."], "members": [{"member": "-2", "note": "In r²SCAN it lies 15% above the host's phonon bands. The light atom with the largest share is Si (16%), which is nearest to O at 1.63 Å and O at 1.65 Å. Its form may be metastable in r²SCAN.", "r²SCAN": 947.0, "HSE06": 950.0, "PBEsol": 919.0, "RPBE": 920.0}, {"member": "0", "note": "In r²SCAN it lies 8% above the host's phonon bands. The light atom with the largest share is Si (29%), which is nearest to O at 1.65 Å and O at 1.67 Å.", "r²SCAN": 886.0, "HSE06": 898.0, "PBEsol": 846.0, "RPBE": 826.0}, {"member": "+1", "note": "In r²SCAN it lies 12% above the host's phonon bands. The light atom with the largest share is Si (30%), which is nearest to O at 1.64 Å and O at 1.66 Å.", "r²SCAN": 916.0, "HSE06": 934.0, "PBEsol": 874.0}], "agreement": {"margin": 10.0, "all methods": {"on_each_member's_sign": {"agree": 3, "disagree": 0}, "on_each_pair's_order": {"agree": 3, "disagree": 0}}, "HSE06 against r²SCAN": {"on_each_member's_sign": {"agree": 3, "disagree": 0}, "on_each_pair's_order": {"agree": 3, "disagree": 0}, "mean_difference": 11.0, "mean_absolute_difference_as_percent_of_the_mean_size": 1.2, "mean_absolute_difference_in_changes_between_members_as_percent_of_their_mean_size": 24.6}, "PBEsol against r²SCAN": {"on_each_member's_sign": {"agree": 3, "disagree": 0}, "on_each_pair's_order": {"agree": 3, "disagree": 0}, "mean_difference": -36.7, "mean_absolute_difference_as_percent_of_the_mean_size": 4.0, "mean_absolute_difference_in_changes_between_members_as_percent_of_their_mean_size": 23.0}, "RPBE against r²SCAN": {"on_each_member's_sign": {"agree": 2, "disagree": 0}, "on_each_pair's_order": {"agree": 1, "disagree": 0}, "mean_difference": -43.5, "mean_absolute_difference_as_percent_of_the_mean_size": 4.7, "mean_absolute_difference_in_changes_between_members_as_percent_of_their_mean_size": 54.1}}}]}